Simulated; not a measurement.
{"property": "local vibrational modes of a defect", "host": "wurtzite ZnO", "formula": "ZnO", "defect": "an interstitial H paired with an interstitial H", "symbol": "H_i–H_i", "charge": "0", "space_group_of_the_host": "P6_3mc", "series": ["Local modes of an interstitial H paired with another defect, in wurtzite ZnO", "Local modes of H_i–H_i in wurtzite ZnO, by charge", "Local modes of H_i–H_i(0) across hosts"], "method": "Every value is calculated by DFT, and not measured, in the plane-wave PAW program VASP 6.6.1, and is in the meta-GGA r²SCAN unless it's under another method's name. The cell has 72 sites, on the lattice of r²SCAN in our DFT code, with one mean-value k-point, a cutoff of 500 eV and the PAW files H_GW, O_GW_new and Zn_GW. Each run began with a rough one in PBEsol. The form and spin that it starts from were the lowest at this charge in HSE06, in a search of many sites, shapes and spins in our DFT code, on an earlier build, in which this charge is stable for some Fermi levels. That leaves out states whose carrier spreads into the host's bands. Such a search misses a lower form in about 4% of cases. r²SCAN relaxed that start, and moved each light atom (H#2 and H#1) by ±0.02 Å along three axes. The other force constants began as the perfect supercell's in r²SCAN, with guessed springs for new bonds. Those that a local mode needs were then calculated, by further moves along it, until at least 95% of it lay along calculated moves. That analysis is by our own code. To compare methods, the screened hybrid HSE06 and the GGAs PBEsol and RPBE were each set to relax the defect in that cell, and to move it there along the highest of those modes, up to three (only the highest of a degenerate set), allowing for a small change in their shape. All keep that one lattice. Each method's own would change its values. A stretch's anharmonic levels solve Schrödinger's equation on r²SCAN's curve along that mode alone. That leaves out its coupling to bends, rotation and the neighbours' own motion, which matters most for H between two atoms or in a strong hydrogen bond. There is no dispersion term, spin–orbit coupling, temperature or zero-point expansion of the lattice.", "lab_check": "For modes of H, r²SCAN passed a check against 43 measured lines, mostly stretches, in Si, Ge, III–V and II–VI compounds and oxides. Taking the anharmonic fundamental where one is given, it was 3.3% off on average and 12% at worst, and its changes between defects in one host were 15% off, with the right sign in all 61 that were over 3%. Ten of those stretches have only a harmonic value, which was 5% too high on average. With the same anharmonic shifts, HSE06 was about 4% off (mostly too high), PBEsol 6% (mostly too low) and RPBE 3%. Over both H and heavier atoms, 45 isotope shifts were 4.6% off. Most of the measured lines were read in abstracts, reviews and tables, and no mode in a gap of the host's bands was among them.", "known_error": "In 95 defects in oxides, nitrides and other crystals with wide gaps, a cell of about twice this size changed local modes by 0.5% on average and 2.6% at most, but for one that relaxed otherwise. A 2×2×2 k-mesh changed those of about 120 defects by 0.2% on average and 3% at most. Harder PAW files at 950 eV changed 115 defects' modes by 0.5% on average and 7% at most. Moving every atom changed three defects' by at most 0.2%. A mode near a band's edge can count as local in one cell and not in another, and one can be missed if it's weakly localised, above all in a gap, or if it lies mostly on a displaced neighbour. Under 1,000 cm⁻¹ HSE06's values, which come from its forces, are now and then rough. ", "definitions": "A local mode here lies outside the perfect crystal's phonon bands (over 1% above their top, or in a gap and 2.5% clear of them), and has at least 30% of its kinetic energy on the light atoms and their neighbours. The defect's other atoms may have modes of their own, which are given apart, and only where they were calculated and lie over 2% above the bands. The point group is that of the atoms within about 3 Å of the defect, to 0.05 Å. Modes that it makes degenerate are given as one, at their mean, since the cell's shape and its k-points can split them, and can lower the point group too. Wavenumbers are harmonic unless they're called anharmonic, and are for each element's commonest isotope. Whether a mode shows in infrared absorption or Raman scattering isn't calculated. A light atom's force constants and own wavenumbers are with every other atom held, along its three principal axes, and aren't lines of a spectrum. Its quartiles are those of the wavenumbers among which its kinetic energy along that axis is shared once all atoms move. Inside the host's bands these are rough, since they rest mostly on the perfect crystal's force constants, and are no sharp lines. A small v is a vacancy.", "notes": ["In the search this charge was not stable in r²SCAN, so it may not occur in equilibrium."], "structure_in_r²SCAN": {"shape": "One H lies between the sites, with 1 H at 0.74 Å, 3 Zn at 1.98 to 1.99 Å and 3 O at 2.17 to 2.18 Å. One H lies between the sites, with 1 H at 0.74 Å, 3 O at 2.09 to 2.10 Å and 6 Zn at 2.26 to 2.37 Å. Those two atoms are 0.74 Å apart.", "point_group": "C3v", "atoms_Å": {"H#1": "0.000 0.000 0.000", "H#2": "-0.017 -0.003 0.740"}, "largest_force_left_eV/Å": 0.01}, "electrons_in_r²SCAN": {"net_spin_μB": 0, "least_gap_within_one_spin_at_the_k_point_eV": 2.4, "energies_of_other_net_spins_above_it_unrelaxed_eV": {"2 μB": 2.37}}, "top_of_the_host's_phonon_bands_in_r²SCAN": "584 cm⁻¹, from the force constants of a perfect cell of 140 sites. Those lack the long-range field of the longest longitudinal optical waves, which may lie higher, or in a gap. Without that field a gap among the optical bands can also close, and a mode in it then isn't listed.", "local_modes": [{"r²SCAN_wavenumber_cm⁻¹": 4285, "degeneracy": 1, "lies": "634% above the host's phonon bands", "motion": "It mainly stretches H#1–H#2.", "shares_of_its_kinetic_energy": {"H#2": 0.51, "H#1": 0.49}, "moves_for_a_longest_of_1": {"H#1": "0.02 0.00 -0.99", "H#2": "-0.02 0.00 1.00"}, "changes_of_bonds_with_those_moves": {"H#1–H#2": 1.99}, "direction_of_H#2's_move": "1° from the c axis", "isotopes_in_r²SCAN": [{"change": "D in place of H at H#2 and H#1", "wavenumber_cm⁻¹": 3032, "shift_cm⁻¹": -1253.9, "ratio_of_H's_to_D's": 1.414}], "anharmonic_in_r²SCAN": {"fundamental_cm⁻¹": 4024, "change_from_the_harmonic_%": -6.1, "first_overtone_cm⁻¹": 7779, "fundamental_with_D_cm⁻¹": 2902, "ratio_of_H's_to_D's": 1.387, "change_in_H#1–H#2_in_Å_and_energy_in_eV": ["-0.318 4.283", "-0.159 0.640", "0.000 0.000", "0.159 0.308", "0.318 0.917", "0.477 1.563", "0.636 2.147"]}, "by_method_cm⁻¹": {"r²SCAN": 4285, "HSE06": 4328, "PBEsol": 3948, "RPBE": 4194}, "methods'_range_as_%_of_their_mean": 9.1}, {"r²SCAN_wavenumber_cm⁻¹": 943, "degeneracy": 2, "split_in_this_cell_into_cm⁻¹": [947, 939], "lies": "61% above the host's phonon bands", "motion": "The H₂ molecule mainly rattles as a whole.", "shares_of_its_kinetic_energy": {"H#1": 0.76, "H#2": 0.19}, "isotopes_in_r²SCAN": [{"change": "D in place of H at H#2 and H#1", "wavenumber_cm⁻¹": 690, "shift_cm⁻¹": -252.4, "ratio_of_H's_to_D's": 1.366}], "by_method_cm⁻¹": {"r²SCAN": 947, "HSE06": 964, "PBEsol": 914, "RPBE": 931}, "methods'_range_as_%_of_their_mean": 5.4}, {"r²SCAN_wavenumber_cm⁻¹": 727, "degeneracy": 1, "lies": "25% above the host's phonon bands", "motion": "The H₂ molecule mainly rattles as a whole.", "shares_of_its_kinetic_energy": {"H#1": 0.41, "H#2": 0.4}, "moves_for_a_longest_of_1": {"H#1": "0.01 0.00 -1.00", "H#2": "-0.03 -0.01 -0.99"}, "direction_of_H#1's_move": "1° from the c axis", "isotopes_in_r²SCAN": [{"change": "D in place of H at H#2 and H#1", "no_value": "It then mixes with other modes, or no longer counts as local."}], "by_method_cm⁻¹": {"r²SCAN": 727, "HSE06": 727, "PBEsol": 692, "RPBE": 710}, "methods'_range_as_%_of_their_mean": 4.9}], "light_atoms_in_r²SCAN": [{"atom": "H#2", "neighbours_Å": {"H#1": 0.74}, "principal_axes": [{"axis": "-0.02 0.00 1.00", "force_constant_eV/Å²": 35.3, "own_wavenumber_cm⁻¹": 3085}, {"axis": "0.80 -0.60 0.01", "force_constant_eV/Å²": 1.24, "own_wavenumber_cm⁻¹": 579}, {"axis": "-0.60 -0.80 -0.02", "force_constant_eV/Å²": 1.23, "own_wavenumber_cm⁻¹": 575}], "harmonic_zero_point_energy_saved_by_D_meV": 63}, {"atom": "H#1", "neighbours_Å": {"H#2": 0.74}, "principal_axes": [{"axis": "-0.02 0.00 1.00", "force_constant_eV/Å²": 34.5, "own_wavenumber_cm⁻¹": 3052}, {"axis": "-0.68 0.74 -0.01", "force_constant_eV/Å²": 2.73, "own_wavenumber_cm⁻¹": 858}, {"axis": "0.74 0.68 0.02", "force_constant_eV/Å²": 2.64, "own_wavenumber_cm⁻¹": 845}], "harmonic_zero_point_energy_saved_by_D_meV": 72}], "bonds_by_method_Å": {"H#1–H#2": {"r²SCAN": 0.74, "HSE06": 0.742, "PBEsol": 0.771, "RPBE": 0.746}}, "host_crystal": {"primitive_cell_Å": ["3.2354 0.0000 0.0000", "-1.6177 2.8020 0.0000", "0.0000 0.0000 5.2115"], "supercell_matrices": {"72 sites": [[-1, -3, -1], [1, 3, -1], [3, 0, -1]]}}, "run_times": ["r²SCAN relaxation, force constants and local modes, in VASP, in the small cell (74 atoms): 2,412 s on 16 vCPUs (AMD EPYC).", "HSE06 relaxation and displacements, in VASP, in the small cell (74 atoms): 2,473 s on 32 vCPUs (AMD EPYC).", "PBEsol relaxation and displacements, in VASP, in the small cell (74 atoms): 554 s on 16 vCPUs (Intel Xeon).", "RPBE relaxation and displacements, in VASP, in the small cell (74 atoms): 555 s on 16 vCPUs (AMD EPYC).", "r²SCAN single point at another spin, in VASP, in the small cell (74 atoms): 291 s on 16 vCPUs (AMD EPYC)."]}